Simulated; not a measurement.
{"property": "segregation of a dopant, solute or vacancy to a planar fault", "host": "AlSb", "host_structure": "zinc-blende", "fault": "intrinsic stacking fault on (1 1 1)", "guest": "Zn on a site of Al, at a charge of −1", "series": ["Guests on sites of Al at the intrinsic stacking fault on (1 1 1) in zinc-blende AlSb"], "definition": "A segregation energy is that of the cell with the guest at a site, less that with it at the reference, 13.8 Å from the fault's middle. A negative one means that the fault binds the guest. The cell has a uniform background of opposite charge, and no free carriers. The record is for this charge alone, which needn't be the stable one. The fault is polar: in r²SCAN an electron's potential energy steps by +0.005 eV across it, as the height rises towards the cation face. So a negative guest lies 0.005 eV higher anywhere above the fault, until free carriers screen the step. Its energies are shifted to count from the crystal on the other side, with the repeated cell's own field taken out. Every method takes r²SCAN's step, so they agree more than they otherwise would. ", "method": "r²SCAN in VASP 6.6.1, with plane waves and PAW, in a fixed periodic cell of 192 sites, in which the faults lie 29 Å apart and the guest 15.1 Å from its images. The learned potential PET-MAD, which knows no charge, relaxed 20 starts, with the guest or its neighbours pushed off each site. r²SCAN relaxed every atom, from each ideal site, shaken and without symmetry. It took the PAW files Sb_GW, Al and Zn, and our own optimiser moved the atoms. Any Bader charges are critic2's, on VASP's grid, and any moments are within the PAW spheres. The plane waves had a cutoff of 350 eV, with Gaussian smearing of 0.01 eV, and energies are taken to zero width. The k-mesh was 2×2×1, shifted off Γ. Each final structure was run with and without spin, unless it had closed shells and a gap of over 0.4 eV, and the lower state kept. HSE06 and PBEsol repeated the main sites as single points on r²SCAN's structures, at 350 and 350 eV. The structures were scaled by 0.998 for PBEsol, which brings the pure host to that functional's own volume. HSE06 began from r²SCAN's spin, at the one k-point (¼, ¼, ¼) and with a coarser grid for the orbitals, and its energies add r²SCAN's change from those to its own mesh and grid. There is no spin–orbit coupling, and no vibration or temperature. Neighbours are listed out to 3.26 Å, or to 1.22 times the nearest one's distance if that is more. The clean fault's and the perfect crystal's values are from smaller cells, with their own meshes and cutoffs. VASP's warning BRMIX is harmless where it comes from starting a charged cell with neutral atoms' densities.", "known_errors": "No segregation energy has been checked against a measurement. Wider or longer cells moved ten guests' energies by 0.003 eV (3%) on average, and at most by 0.019. A search with about three times the starts, and harder shakes, changed one of 32 cases drawn at random by over 0.01 eV: an interstitial H, by 0.08. None of those guests had a lone pair. Any checks and tests that are quoted were made in another program, our DFT code, on like cells. On 33 cases in semiconductors, the two programs' segregation energies differed on average by 0.005 eV (2%) in r²SCAN and 0.004 (2%) in HSE06, and at most by 0.04 of 1.5 eV.", "segregation_energy_on_the_site_nearest_the_fault's_middle_eV": {"r2SCAN": 0.018, "HSE06": 0.01, "PBEsol": 0.02}, "agreement": "A method is within 0.01 of zero, so the sign is unsure. They span 0.01, or 62% of their mean size.", "lowest_site_near_the_fault": {"height_ang": -3.14, "segregation_energy_eV": {"r2SCAN": 0.006, "HSE06": 0.003, "PBEsol": 0.006}}, "sites": [{"height_ang": 0.45, "segregation_energy_eV": {"r2SCAN": 0.018, "HSE06": 0.01, "PBEsol": 0.02}, "r2SCAN": {"without_the_guest": {"stacking": "hexagonal", "neighbours_ang": "3 Sb at 2.679, 1 Sb at 2.688"}, "neighbours_ang": "3 Sb at 2.641, 1 Sb at 2.649", "move_off_the_site_ang": 0.0, "bader_charge_e": 0.3, "gap_on_a_mesh_that_misses_the_band_edges_eV": 1.51}}, {"height_ang": -3.14, "segregation_energy_eV": {"r2SCAN": 0.006, "HSE06": 0.003, "PBEsol": 0.006}, "r2SCAN": {"without_the_guest": {"stacking": "hexagonal", "neighbours_ang": "3 Sb at 2.678, 1 Sb at 2.688"}, "neighbours_ang": "3 Sb at 2.638, 1 Sb at 2.648", "move_off_the_site_ang": 0.0, "bader_charge_e": 0.3, "gap_on_a_mesh_that_misses_the_band_edges_eV": 1.51}}, {"height_ang": 4.03, "segregation_energy_eV": {"r2SCAN": 0.016}, "r2SCAN": {"without_the_guest": {"stacking": "cubic", "neighbours_ang": "4 Sb at 2.676"}, "neighbours_ang": "4 Sb at 2.637", "move_off_the_site_ang": 0.0, "bader_charge_e": 0.3, "gap_on_a_mesh_that_misses_the_band_edges_eV": 1.52}}, {"height_ang": 11.17, "segregation_energy_eV": {"r2SCAN": 0.006}, "r2SCAN": {"without_the_guest": {"stacking": "cubic", "neighbours_ang": "4 Sb at 2.676"}, "neighbours_ang": "4 Sb at 2.635", "move_off_the_site_ang": 0.0, "bader_charge_e": 0.3, "gap_on_a_mesh_that_misses_the_band_edges_eV": 1.53}}, {"height_ang": -13.85, "role": "the reference", "stands_at_eV": 0.0, "r2SCAN": {"without_the_guest": {"stacking": "cubic", "neighbours_ang": "4 Sb at 2.676"}, "neighbours_ang": "4 Sb at 2.635", "move_off_the_site_ang": 0.0, "bader_charge_e": 0.3, "gap_on_a_mesh_that_misses_the_band_edges_eV": 1.52}}], "clean_fault_r2SCAN": {"energy_mJ_per_m2": 29.4, "expansion_along_the_normal_ang": 0.032, "volume_for_each_site_ang3": 29.55}, "perfect_crystal_r2SCAN": {"space_group": "F-43m (216)", "unstrained_cell_to_which_the_indices_refer": {"a_ang": 6.181, "b_ang": 6.181, "c_ang": 6.181, "alpha": 90.0, "beta": 90.0, "gamma": 90.0}, "bulk_modulus_at_fixed_shape_and_sites_GPa": 56, "unstrained_gap_on_its_own_denser_mesh_eV": 1.49}, "structures_r2SCAN": {"about": "The atoms are those nearest the guest, in Å from it, with z along the fault's normal.", "cell_ang": [[13.112, -7.57, 0.0], [0.0, 15.14, 0.0], [0.0, 0.0, 28.58]], "at_a_height_of_0.45_ang": ["Zn 0.000 0.000 0.000", "Sb 2.153 -1.243 -0.889", "Sb -2.155 -1.243 -0.888", "Sb -0.001 2.487 -0.888", "Sb -0.001 0.001 2.649", "Al 4.348 -0.025 -0.021", "Al 2.195 -3.753 -0.021", "Al 2.151 3.779 -0.021", "Al -2.198 -3.753 -0.021", "Al -2.154 3.779 -0.021", "Al -4.350 -0.025 -0.021", "Al -2.155 -1.243 3.575", "Al 2.155 -1.243 3.576", "Al 0.000 2.489 3.576", "Al -2.190 -1.263 -3.552", "Al -0.001 2.528 -3.552", "Al 2.188 -1.263 -3.552", "Sb -0.001 0.001 -4.466"], "at_the_reference": ["Zn 0.000 0.000 0.000", "Sb 2.150 1.242 -0.878", "Sb -0.001 0.000 2.635", "Sb -0.001 -2.484 -0.878", "Sb -2.152 1.242 -0.879", "Al 2.154 -1.244 3.558", "Al -0.001 2.488 3.557", "Al -2.155 -1.244 3.557", "Al 2.194 1.267 -3.531", "Al -0.001 -2.534 -3.531", "Al -2.195 1.267 -3.531", "Al 2.195 3.753 -0.022", "Al 4.347 0.025 -0.022", "Al 2.152 -3.778 -0.022", "Al -2.196 3.753 -0.022", "Al -2.153 -3.778 -0.022", "Al -4.349 0.025 -0.022"]}, "run_times": ["r²SCAN relaxation of the perfect crystal, in VASP (2 atoms): 139 s on 16 vCPUs (AMD EPYC).", "r²SCAN relaxation of a fault, with single points of it and of the perfect crystal, in VASP, 2 runs (16 to 28 atoms): 606 to 911 s each on 32 vCPUs (AMD EPYC, Intel Xeon).", "a search of a guest's sites and forms on the learned potential PET-MAD (192 atoms): 91 s on 16 vCPUs (AMD EPYC).", "r²SCAN runs of the wide cell without a guest, in VASP, 2 runs (192 atoms): 1,264 to 4,555 s each on 32 vCPUs (AMD EPYC).", "r²SCAN relaxation and single point of a guest at one site, in VASP, 5 runs (192 atoms): 3,336 to 4,881 s each on 32 vCPUs (AMD EPYC, Intel Xeon).", "HSE06 single points on r²SCAN's structures, in VASP, 3 runs (192 atoms): 2,258 to 2,692 s each on 32 vCPUs (AMD EPYC).", "PBEsol search for the perfect crystal's volume, in VASP (2 atoms): 26 s on 16 vCPUs (AMD EPYC).", "PBEsol single points on r²SCAN's structures, in VASP, 3 runs (192 atoms): 395 to 450 s each on 32 vCPUs (AMD EPYC, Intel Xeon)."]}